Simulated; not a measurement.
{"material": "Fm-3m ZrN(100) on Pa-3 ZnSe₂(100)", "family": "metals on semiconductors and insulators", "design": {"substrate": "ZnSe2", "film": "ZrN", "fit": 1}, "method": "One abrupt interface between two stoichiometric slabs in vacuum, at 0 K, with the film strained to the substrate. Indices are on the axes of each space group's standard setting. Each crystal was relaxed beforehand in r²SCAN+rVV10 in VASP. The learned potential PET-MAD ranked its faces and endings, and with D3 chose the arrangement, and but for magnetic metals and some other magnets set the film's thinning and inner displacements and each slab's far face, which DFT holds as they are. r²SCAN+rVV10 in our DFT code (PAW, 480 eV, dipole correction) relaxed up to 6 Å on each side of the interface, and the same atoms of each slab alone, for up to three pairs of endings. The values are those of the pair with the highest work of separation less the cost of its two cuts, which is the potential's less what the bare slabs gain in DFT. Band edges are those of the unstrained bulk crystals in HSE06, plus any spin–orbit shift from r²SCAN in VASP, lined up by the atoms' potentials in each slab's middle, and followed to the interface along any field there.", "check_against_measurements": {"summary": "The barriers were compared with published measurements on 249 pairs, whatever face was measured and with a pair's two barriers related by its measured gap, and were 0.45 eV off for electrons and 0.53 for holes (root mean square), with the largest misses on wide gaps. Their differences between two substrates under one metal beat predicting none, though for electrons only narrowly without the gaps of over 5 eV, but those between two metals on one substrate didn't: they were 0.44 eV off against 0.38, though 70% of those measured at 0.2 eV or more had the right sign. The works were compared with those of 62 pairs, mostly from liquid drops on ceramics or glass and then raised by 28% (the median by which the solid metals' calculated surface energies exceed their liquids' measured surface tensions), and were 0.76 J/m² too high on average, most of all on nitrides, SiC and diamond, and their differences were worse than predicting none (1.04 against 0.54 J/m²). The dipole is unchecked. Where two metals' barriers were calculated to differ by 0.65 eV or more, the measured difference was typically a third of that, so a ranking of metals is the calculation's, and may not hold in real contacts. The 25 electron barriers that were calculated at 0.6 eV or less, with 1.5 eV or more for holes, were 0.5 eV too low on average. About a fifth of the library was added after this comparison: most of its magnets, ordered alloys and semimetals, every crystal of over 24 atoms, and those with Pr, Nd or a noble gas. Eleven electron barriers with those metals, seven of them Cr's, were then 0.77 eV off, or 0.43 without Cr on BN, which was 2.2 eV too low. Three more were stopped unfinished.", "properties": {"electron barrier": {"bar": "missed, with an error in a change of substrate of 0.63 eV, against a bar of 0.40 and 1.31 for predicting no change", "least_change_taken_as_resolved": "0.65 eV"}, "hole barrier": {"bar": "missed, with an error in a change of substrate of 0.80 eV, against a bar of 0.40 and 1.71 for predicting no change", "least_change_taken_as_resolved": "0.8 eV"}}, "failed": {"a barrier's change between two metals on one substrate": "an error of 0.44 eV, against a bar of 0.40 and 0.38 for predicting no change", "work of separation": "an error in a change of 1.04 J/m², against a bar of 0.45 and 0.54 for predicting no change"}}, "known_limit": "Against measurements of liquid metals on crystals with a gap, this method's works of separation did worse than predicting no change. They are those of ideal, clean faces, and can be many times the measured ones, above all on diamond, SiC and nitrides.", "warnings": ["Nothing tests how far the two crystals would react in time, or whether this interface could be grown. Other faces, endings or oxygen contents can give very different values."], "caution": "Some of these results are doubtful; see the notes after them.", "substrate": {"formula": "ZnSe2", "space_group": "Pa-3", "lattice_lengths_A": [6.28, 6.28, 6.28], "face": "(100)", "cells_in_the_ending": 1, "outer_planes_before_relaxing": "Se₂, Zn₂ at 0.7 Å, Se₂ at 1.4 Å", "on_the_relaxed_bare_face": "each element's outermost atom lies at a depth of 0.0 Å for Se and 1.0 Å for Zn", "hse06_gap_eV": 1.65, "r2scan_rvv10_gap_without_spin_orbit_coupling_eV": 1.12, "spin_orbit_coupling_included": true, "bare_ionisation_energy_eV": 5.35, "bare_electron_affinity_eV": 3.7}, "film": {"formula": "ZrN", "space_group": "Fm-3m", "lattice_lengths_A": [4.58, 4.58, 4.58], "face": "(100)", "cells_in_the_ending": 1, "outer_planes_before_relaxing": "ZrN, ZrN at 2.3 Å", "on_the_relaxed_bare_face": "each element's outermost atom lies at a depth of 0.0 Å for N and 0.2 Å for Zr", "note": "The lattice lengths are the unstrained crystal's, and the bare levels the strained film's.", "bare_work_function_eV": 2.16}, "fit": "4 cells of ZrN(100) on 1 of ZnSe₂(100), with [01-1] along [010], in 39.4 Å² and 96 atoms; the film is strained by −3.0% and −3.0% in the plane and +1.1% along its normal", "values": {"electron_barrier_eV": 1.66, "hole_barrier_eV": -0.0, "work_of_separation_J_per_m2": 1.84, "shortest_distance_across_A": 2.51, "interface_dipole_eV": -3.19}, "standard_errors": {"electron_barrier_eV": 0.2, "hole_barrier_eV": 0.2, "interface_dipole_eV": 0.2}, "definitions": {"electron_barrier_eV": "The substrate's conduction edge less the Fermi level.", "hole_barrier_eV": "The Fermi level less the substrate's valence edge.", "work_of_separation_J_per_m2": "The energy to part the interface into two relaxed slabs, with the film still strained.", "shortest_distance_across_A": "The shortest distance between an atom of the substrate and one of the film.", "interface_dipole_eV": "How far joining raises the film's levels against the substrate's, from where a common vacuum level puts them.", "standard_errors": "Rough allowances for tied endings, a field in a slab, charge in r²SCAN's bands or a semimetal's gap on the k-mesh. They aren't statistical, and leave out the method's own error."}, "search": ["the learned potential PET-MAD, with D3's dispersion, relaxed 32 placings, and has a work of separation of 1.67 J/m² for this one", "ZnSe₂ ends, before relaxing and in one cell of its face, in Se₂, Zn₂ at 0.7 Å, Se₂ at 1.4 Å", "ZrN ends, before relaxing and in one cell of its face, in ZrN, ZrN at 2.3 Å"], "other_endings": [], "bonding": "shortest distance across 2.51 Å (Zr–Se, the film's atom first); contacts within 1.17 times their covalent radii and 0.7 Å of both atoms' shortest: Zr–Se 10.1 per nm² at 2.51–2.97 Å", "structure": {"cell_A": [[6.28, 0.0, 0.0], [0.0, 6.28, 0.0], [0.0, 0.0, 51.84]], "symbols": "Se Se Zn Zn Se Se Se Se Zn Zn Se Se Se Se Zn Zn Se Se Se Se Zn Zn Se Se Se Se Zn Zn Se Se Se Se Zn Zn Se Se Se Se Zn Zn Se Se Se Se Zn Zn Se Se Zr N Zr N Zr N Zr N Zr N Zr N Zr N Zr N Zr N Zr N Zr N Zr N Zr N Zr N Zr N Zr N Zr N Zr N Zr N Zr N Zr N Zr N Zr N Zr N", "substrate_atoms": 48, "positions_from_the_learned_potential_A": [[3.84, 3.96, 6.72], [5.58, 0.82, 6.73], [6.07, 3.19, 7.69], [3.36, 0.04, 7.69], [2.44, 2.52, 8.01], [0.7, 5.67, 8.01], [3.85, 5.58, 10.0], [5.58, 2.44, 10.0], [0.07, 6.25, 10.52], [3.08, 3.11, 10.52], [2.45, 0.69, 11.3], [0.69, 3.83, 11.31], [3.82, 3.82, 13.06], [5.6, 0.68, 13.06], [0.0, 3.14, 13.74], [3.14, 0.0, 13.74], [2.46, 2.46, 14.43], [0.68, 5.6, 14.43], [3.82, 5.6, 16.2], [5.6, 2.46, 16.2], [0.0, 0.0, 16.88], [3.14, 3.14, 16.88], [2.46, 0.68, 17.57], [0.68, 3.82, 17.57], [3.82, 3.82, 19.34], [5.6, 0.68, 19.34], [0.0, 3.14, 20.02], [3.14, 0.0, 20.02], [2.46, 2.46, 20.71], [0.68, 5.6, 20.71], [3.82, 5.6, 22.48], [5.6, 2.46, 22.48], [0.0, 0.0, 23.16], [3.14, 3.14, 23.16], [2.46, 0.68, 23.85], [0.68, 3.82, 23.85], [3.85, 3.82, 25.55], [5.57, 0.71, 25.56], [6.22, 3.15, 26.5], [3.22, 6.24, 26.46], [2.48, 2.46, 26.92], [0.65, 5.64, 26.93], [3.44, 5.75, 28.87], [5.95, 2.66, 28.94], [5.67, 0.29, 28.91], [3.68, 3.39, 28.92], [2.76, 2.24, 30.9], [0.6, 5.86, 30.9], [5.18, 3.62, 44.89], [0.47, 5.19, 45.12], [3.61, 5.19, 42.67], [5.18, 3.62, 42.71], [5.18, 3.62, 40.38], [3.61, 2.05, 40.38], [3.61, 5.19, 38.06], [5.18, 3.62, 38.06], [5.2, 3.6, 35.73], [3.61, 5.19, 35.6], [3.6, 5.19, 33.39], [5.23, 3.57, 33.38], [2.04, 3.62, 44.89], [3.61, 5.19, 45.12], [0.47, 5.19, 42.67], [2.04, 3.62, 42.71], [2.04, 3.62, 40.38], [0.47, 2.05, 40.38], [0.47, 5.19, 38.06], [2.04, 3.62, 38.06], [2.02, 3.61, 35.74], [0.47, 5.2, 35.69], [0.45, 5.16, 33.34], [2.0, 3.62, 33.52], [5.18, 0.48, 44.89], [0.47, 2.05, 45.12], [3.61, 2.05, 42.67], [5.18, 0.48, 42.71], [5.18, 0.48, 40.38], [3.61, 5.19, 40.38], [3.61, 2.05, 38.06], [5.18, 0.48, 38.06], [5.2, 0.5, 35.73], [3.61, 2.05, 35.68], [3.65, 2.07, 33.33], [5.18, 0.51, 33.47], [2.04, 0.48, 44.89], [3.61, 2.05, 45.12], [0.47, 2.05, 42.67], [2.04, 0.48, 42.71], [2.04, 0.48, 40.38], [0.47, 5.19, 40.38], [0.47, 2.05, 38.06], [2.04, 0.48, 38.06], [2.03, 0.5, 35.74], [0.47, 2.05, 35.79], [0.6, 1.94, 32.65], [2.04, 0.51, 33.55]], "relaxed_positions_A": [[3.84, 3.96, 6.72], [5.58, 0.82, 6.73], [6.07, 3.19, 7.69], [3.36, 0.04, 7.69], [2.44, 2.52, 8.01], [0.7, 5.67, 8.01], [3.85, 5.58, 10.0], [5.58, 2.44, 10.0], [0.07, 6.25, 10.52], [3.08, 3.11, 10.52], [2.45, 0.69, 11.3], [0.69, 3.83, 11.31], [3.82, 3.82, 13.06], [5.6, 0.68, 13.06], [0.0, 3.14, 13.74], [3.14, 0.0, 13.74], [2.46, 2.46, 14.43], [0.68, 5.6, 14.43], [3.82, 5.6, 16.2], [5.6, 2.46, 16.2], [0.0, 0.0, 16.88], [3.14, 3.14, 16.88], [2.46, 0.68, 17.57], [0.68, 3.82, 17.57], [3.82, 3.82, 19.34], [5.6, 0.68, 19.34], [0.0, 3.14, 20.02], [3.14, 0.0, 20.02], [2.46, 2.46, 20.71], [0.68, 5.6, 20.71], [3.82, 5.6, 22.48], [5.6, 2.46, 22.48], [0.0, 0.0, 23.16], [3.14, 3.14, 23.16], [2.46, 0.68, 23.85], [0.68, 3.82, 23.85], [3.85, 3.82, 25.57], [5.58, 0.72, 25.59], [6.23, 3.15, 26.52], [3.22, 6.24, 26.44], [2.49, 2.48, 26.95], [0.65, 5.64, 26.95], [3.46, 5.76, 28.87], [5.97, 2.66, 29.01], [5.69, 0.29, 28.92], [3.71, 3.4, 28.92], [2.77, 2.25, 30.93], [0.62, 5.85, 30.93], [5.17, 3.63, 44.91], [0.46, 5.2, 45.14], [3.6, 5.2, 42.7], [5.17, 3.63, 42.73], [5.17, 3.63, 40.4], [3.6, 2.06, 40.4], [3.6, 5.2, 38.09], [5.17, 3.63, 38.09], [5.18, 3.61, 35.76], [3.6, 5.2, 35.57], [3.58, 5.2, 33.37], [5.22, 3.58, 33.43], [2.03, 3.63, 44.91], [3.6, 5.2, 45.14], [0.46, 5.2, 42.7], [2.03, 3.63, 42.73], [2.03, 3.63, 40.4], [0.46, 2.06, 40.4], [0.46, 5.2, 38.09], [2.03, 3.63, 38.09], [2.01, 3.62, 35.76], [0.46, 5.2, 35.71], [0.44, 5.18, 33.34], [1.97, 3.62, 33.57], [5.17, 0.49, 44.91], [0.46, 2.06, 45.14], [3.6, 2.06, 42.7], [5.17, 0.49, 42.73], [5.17, 0.49, 40.4], [3.6, 5.2, 40.4], [3.6, 2.06, 38.09], [5.17, 0.49, 38.09], [5.18, 0.5, 35.76], [3.6, 2.06, 35.7], [3.64, 2.07, 33.32], [5.17, 0.53, 33.5], [2.03, 0.49, 44.91], [3.6, 2.06, 45.14], [0.46, 2.06, 42.7], [2.03, 0.49, 42.73], [2.03, 0.49, 40.4], [0.46, 5.2, 40.4], [0.46, 2.06, 38.09], [2.03, 0.49, 38.09], [2.02, 0.5, 35.77], [0.46, 2.06, 35.79], [0.6, 1.96, 32.7], [2.02, 0.53, 33.58]], "largest_force_eV_per_A": 0.021}, "notes_on_the_results": {"warnings": ["The Fermi level has reached r²SCAN's own valence band, whose carriers hold it back, so the barriers are less sure. The edges are read just behind the relaxed atoms.", "A negative barrier's size isn't reliable, since the edges were corrected after the charge had settled, and the k-mesh misses the band's extremum. It means that there is little or no barrier, and that the other is about the gap.", "The joined cell has rearranged, moving an atom of Se in ZnSe₂ by 2.2 Å, and another search could end elsewhere.", "The crystals have begun to react or mix, and the values include that. These atoms have lost at least half of their shortest bonds to their own crystal, and are bonded to the other: 1 Se of ZnSe₂ (from Se to Zr) and 1 Se of ZnSe₂ (from Zn to Zr)."]}, "run_times": ["structure search with the learned potential PET-MAD and D3 (96 atoms): 229 s on 16 vCPUs (AMD EPYC).", "r²SCAN+rVV10 potentials and edges of a bulk crystal in our DFT code (12 atoms): 4 s on 16 vCPUs (AMD EPYC).", "HSE06 band edges of a bulk crystal in our DFT code (12 atoms): 35 s on 16 vCPUs (Intel Xeon).", "r²SCAN+rVV10 relaxation of a slab in our DFT code, 3 runs (48 to 96 atoms): 64 to 472 s each on 16 vCPUs (AMD EPYC, Intel Xeon).", "r²SCAN+rVV10 single point of a slab in our DFT code, 3 runs (48 to 96 atoms): 66 to 535 s each on 16 vCPUs (AMD EPYC, Intel Xeon)."]}